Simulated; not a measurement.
{"material": "Cmcm Pd₃S(110) on F-43m GaN(110)", "family": "metals on semiconductors and insulators", "design": {"substrate": "GaN F-43m", "film": "Pd3S", "fit": 1}, "method": "One abrupt interface between two stoichiometric slabs in vacuum, at 0 K, with the film strained to the substrate. Indices are on the axes of each space group's standard setting. Each crystal was relaxed beforehand in r²SCAN+rVV10 in VASP. The learned potential PET-MAD ranked its faces and endings, and with D3 chose the arrangement, and but for magnetic metals and some other magnets set the film's thinning and inner displacements and each slab's far face, which DFT holds as they are. r²SCAN+rVV10 in our DFT code (PAW, 480 eV, dipole correction) relaxed up to 6 Å on each side of the interface, and the same atoms of each slab alone, for up to three pairs of endings. The values are those of the pair with the highest work of separation less the cost of its two cuts, which is the potential's less what the bare slabs gain in DFT. Band edges are those of the unstrained bulk crystals in HSE06, plus any spin–orbit shift from r²SCAN in VASP, lined up by the atoms' potentials in each slab's middle, and followed to the interface along any field there.", "check_against_measurements": {"summary": "The barriers were compared with published measurements on 249 pairs, whatever face was measured and with a pair's two barriers related by its measured gap, and were 0.45 eV off for electrons and 0.53 for holes (root mean square), with the largest misses on wide gaps. Their differences between two substrates under one metal beat predicting none, though for electrons only narrowly without the gaps of over 5 eV, but those between two metals on one substrate didn't: they were 0.44 eV off against 0.38, though 70% of those measured at 0.2 eV or more had the right sign. The works were compared with those of 62 pairs, mostly from liquid drops on ceramics or glass and then raised by 28% (the median by which the solid metals' calculated surface energies exceed their liquids' measured surface tensions), and were 0.76 J/m² too high on average, most of all on nitrides, SiC and diamond, and their differences were worse than predicting none (1.04 against 0.54 J/m²). The dipole is unchecked. Where two metals' barriers were calculated to differ by 0.65 eV or more, the measured difference was typically a third of that, so a ranking of metals is the calculation's, and may not hold in real contacts. The 25 electron barriers that were calculated at 0.6 eV or less, with 1.5 eV or more for holes, were 0.5 eV too low on average. About a fifth of the library was added after this comparison: most of its magnets, ordered alloys and semimetals, every crystal of over 24 atoms, and those with Pr, Nd or a noble gas. Eleven electron barriers with those metals, seven of them Cr's, were then 0.77 eV off, or 0.43 without Cr on BN, which was 2.2 eV too low. Three more were stopped unfinished.", "properties": {"electron barrier": {"bar": "missed, with an error in a change of substrate of 0.63 eV, against a bar of 0.40 and 1.31 for predicting no change", "least_change_taken_as_resolved": "0.65 eV"}, "hole barrier": {"bar": "missed, with an error in a change of substrate of 0.80 eV, against a bar of 0.40 and 1.71 for predicting no change", "least_change_taken_as_resolved": "0.8 eV"}}, "failed": {"a barrier's change between two metals on one substrate": "an error of 0.44 eV, against a bar of 0.40 and 0.38 for predicting no change", "work of separation": "an error in a change of 1.04 J/m², against a bar of 0.45 and 0.54 for predicting no change"}}, "known_limit": "Against measurements of liquid metals on crystals with a gap, this method's works of separation did worse than predicting no change. They are those of ideal, clean faces, and can be many times the measured ones, above all on diamond, SiC and nitrides. Our DFT code often warns that a k-mesh, which is shifted off Γ, lacks the crystal's symmetry. For 107 bulk crystals with that warning, the HSE06 gaps were within 0.1 eV of VASP's. Its effect on the slabs is untested.", "warnings": ["Nothing tests how far the two crystals would react in time, or whether this interface could be grown. Other faces, endings or oxygen contents can give very different values."], "caution": "Some of these results are doubtful; see the notes after them.", "substrate": {"formula": "GaN", "space_group": "F-43m", "lattice_lengths_A": [4.497, 4.497, 4.497], "face": "(110)", "cells_in_the_ending": 1, "outer_planes_before_relaxing": "GaN, GaN at 1.6 Å", "on_the_relaxed_bare_face": "each element's outermost atom lies at a depth of 0.0 Å for N and 0.2 Å for Ga", "hse06_gap_eV": 3.0, "r2scan_rvv10_gap_without_spin_orbit_coupling_eV": 2.14, "spin_orbit_coupling_included": true, "bare_ionisation_energy_eV": 6.67, "bare_electron_affinity_eV": 3.66}, "film": {"formula": "Pd3S", "space_group": "Cmcm", "lattice_lengths_A": [7.367, 5.358, 6.299], "face": "(110)", "cells_in_the_ending": 1, "outer_planes_before_relaxing": "Pd, Pd at 0.3 Å, S at 1.0 Å, Pd at 1.7 Å", "on_the_relaxed_bare_face": "each element's outermost atom lies at a depth of 0.0 Å for Pd and 0.2 Å for S", "note": "The lattice lengths are the unstrained crystal's, and the bare levels the strained film's.", "bare_work_function_eV": 4.98}, "fit": "1 cell of Pd₃S(110) on 2 of GaN(110), with [1-10] along [001], in 28.6 Å² and 72 atoms; the film is strained by +0.9% and −1.3% in the plane and +0.4% along its normal", "values": {"electron_barrier_eV": 1.3, "hole_barrier_eV": 1.7, "work_of_separation_J_per_m2": 2.03, "shortest_distance_across_A": 2.1, "interface_dipole_eV": 0.02}, "standard_errors": {}, "definitions": {"electron_barrier_eV": "The substrate's conduction edge less the Fermi level.", "hole_barrier_eV": "The Fermi level less the substrate's valence edge.", "work_of_separation_J_per_m2": "The energy to part the interface into two relaxed slabs, with the film still strained.", "shortest_distance_across_A": "The shortest distance between an atom of the substrate and one of the film.", "interface_dipole_eV": "How far joining raises the film's levels against the substrate's, from where a common vacuum level puts them."}, "search": ["the learned potential PET-MAD, with D3's dispersion, relaxed 48 placings of 3 pairs of endings, and has a work of separation of 2.05 J/m² for this one", "GaN ends, before relaxing and in one cell of its face, in GaN, GaN at 1.6 Å", "Pd₃S ends, before relaxing and in one cell of its face, in Pd, Pd at 0.3 Å, S at 1.0 Å, Pd at 1.7 Å"], "other_endings": ["in the same DFT with Pd₃S ending in S, Pd at 0.7 Å, Pd₂ at 1.3 Å, Pd at 2.0 Å, which ranks 0.28 J/m² behind: electron barrier 0.71 eV, hole barrier 2.30 eV, dipole +1.13 eV and work of separation 1.79 J/m², with a bare work function of 5.50 eV for Pd₃S and S–N nearest across (its joined cell's furthest atom, of Pd, moved 0.29 Å)", "in the same DFT with Pd₃S ending in Pd, S at 0.6 Å, Pd at 1.3 Å, Pd₂ at 2.0 Å, which ranks 0.63 J/m² behind: electron barrier 1.17 eV, hole barrier 1.84 eV, dipole −0.02 eV and work of separation 1.30 J/m², with a bare work function of 4.81 eV for Pd₃S and Pd–N nearest across (its joined cell's furthest atom, of Pd, moved 0.36 Å)"], "bonding": "shortest distance across 2.10 Å (Pd–N, the film's atom first); contacts within 1.17 times their covalent radii and 0.7 Å of both atoms' shortest: Pd–N 7.0 per nm² at 2.10–2.18 Å, Pd–Ga 7.0 per nm² at 2.64 Å", "structure": {"cell_A": [[0.0, 4.497, 0.0], [-6.359, 0.0, 0.0], [0.0, 0.0, 44.8]], "symbols": "Ga N Ga N Ga N Ga N Ga N Ga N Ga N Ga N Ga N Ga N Ga N Ga N Ga N Ga N Ga N Ga N Ga N Ga N Ga N Ga N Ga N Ga N Ga N Ga N S Pd Pd Pd Pd S Pd Pd S Pd Pd Pd Pd S Pd Pd S Pd Pd Pd Pd S Pd Pd", "substrate_atoms": 48, "positions_from_the_learned_potential_A": [[-1.59, 2.47, 7.01], [-6.36, 3.36, 6.78], [-3.18, 0.02, 8.34], [-1.59, 1.12, 8.38], [-1.59, 2.26, 9.99], [-3.18, 3.38, 9.97], [-3.18, 0.0, 11.56], [-1.59, 1.12, 11.56], [-1.59, 2.25, 13.15], [-3.18, 3.37, 13.15], [-0.0, 0.0, 14.74], [-1.59, 1.12, 14.74], [-1.59, 2.25, 16.33], [-0.0, 3.37, 16.33], [-3.18, 0.0, 17.92], [-1.59, 1.12, 17.92], [-1.59, 2.25, 19.5], [-3.18, 3.37, 19.5], [-3.19, 0.0, 21.08], [-1.59, 1.11, 21.08], [-1.59, 2.26, 22.64], [-3.18, 3.36, 22.66], [-3.09, 0.01, 24.24], [-1.59, 1.21, 24.26], [-4.77, 2.47, 7.01], [-3.18, 3.36, 6.78], [-6.36, 0.02, 8.34], [-4.77, 1.12, 8.38], [-4.77, 2.26, 9.99], [-6.36, 3.38, 9.97], [0.0, 0.0, 11.56], [-4.77, 1.12, 11.56], [-4.77, 2.25, 13.15], [0.0, 3.37, 13.15], [-3.18, 0.0, 14.74], [-4.77, 1.12, 14.74], [-4.77, 2.25, 16.33], [-3.18, 3.37, 16.33], [0.0, 0.0, 17.92], [-4.77, 1.12, 17.92], [-4.77, 2.25, 19.5], [-0.0, 3.37, 19.5], [-6.35, 0.0, 21.08], [-4.77, 1.13, 21.09], [-4.77, 2.24, 22.71], [-0.0, 3.36, 22.66], [-0.09, 0.01, 24.23], [-4.77, 0.97, 24.18], [-1.59, 0.17, 38.02], [-4.79, 3.55, 37.27], [-3.17, 1.26, 36.73], [-0.03, 1.26, 36.71], [-1.6, 3.43, 36.11], [-4.78, 2.18, 35.42], [-4.76, 4.39, 34.68], [-1.6, 1.14, 34.37], [-1.59, 3.35, 33.74], [-4.78, 2.11, 33.06], [-3.18, 4.32, 32.38], [-0.0, 4.32, 32.38], [-1.59, 2.04, 31.73], [-4.77, 0.8, 31.07], [-4.77, 3.0, 30.41], [-1.59, 4.24, 30.04], [-1.6, 1.93, 29.38], [-4.78, 0.74, 28.77], [-3.15, 2.95, 28.07], [-0.04, 2.95, 28.07], [-1.6, 0.64, 27.3], [-4.78, 3.93, 26.78], [-4.78, 1.65, 26.16], [-1.59, 2.87, 25.65]], "relaxed_positions_A": [[-1.59, 2.47, 7.01], [-6.36, 3.36, 6.78], [-3.18, 0.02, 8.34], [-1.59, 1.12, 8.38], [-1.59, 2.26, 9.99], [-3.18, 3.38, 9.97], [-3.18, 0.0, 11.56], [-1.59, 1.12, 11.56], [-1.59, 2.25, 13.15], [-3.18, 3.37, 13.15], [0.0, 0.0, 14.74], [-1.59, 1.12, 14.74], [-1.59, 2.25, 16.33], [0.0, 3.37, 16.33], [-3.18, 0.0, 17.92], [-1.59, 1.12, 17.92], [-1.59, 2.25, 19.5], [-3.18, 3.37, 19.5], [-3.19, -0.0, 21.09], [-1.59, 1.11, 21.08], [-1.59, 2.25, 22.65], [-3.18, 3.35, 22.67], [-3.1, 0.01, 24.25], [-1.59, 1.2, 24.27], [-4.77, 2.47, 7.01], [-3.18, 3.36, 6.78], [-6.36, 0.02, 8.34], [-4.77, 1.12, 8.38], [-4.77, 2.26, 9.99], [-6.36, 3.38, 9.97], [0.0, 0.0, 11.56], [-4.77, 1.12, 11.56], [-4.77, 2.25, 13.15], [0.0, 3.37, 13.15], [-3.18, 0.0, 14.74], [-4.77, 1.12, 14.74], [-4.77, 2.25, 16.33], [-3.18, 3.37, 16.33], [0.0, 0.0, 17.92], [-4.77, 1.12, 17.92], [-4.77, 2.25, 19.51], [-0.0, 3.37, 19.5], [-6.35, -0.0, 21.09], [-4.77, 1.13, 21.09], [-4.77, 2.23, 22.71], [-0.0, 3.35, 22.67], [-0.08, 0.01, 24.25], [-4.77, 0.97, 24.18], [-1.6, 0.17, 38.04], [-4.79, 3.55, 37.29], [-3.17, 1.26, 36.75], [-0.03, 1.26, 36.73], [-1.6, 3.43, 36.13], [-4.78, 2.18, 35.43], [-4.76, 4.39, 34.7], [-1.61, 1.14, 34.39], [-1.59, 3.35, 33.76], [-4.78, 2.11, 33.08], [-3.18, 4.32, 32.4], [-0.0, 4.32, 32.4], [-1.6, 2.04, 31.75], [-4.77, 0.84, 31.1], [-4.77, 3.06, 30.4], [-1.6, 4.25, 30.05], [-1.6, 1.97, 29.39], [-4.77, 0.79, 28.76], [-3.17, 2.97, 28.08], [-0.02, 2.97, 28.08], [-1.59, 0.64, 27.31], [-4.78, 3.99, 26.79], [-4.78, 1.74, 26.14], [-1.59, 2.87, 25.67]], "largest_force_eV_per_A": 0.027}, "notes_on_the_results": {"warnings": ["Alone, the slab of Pd₃S has rearranged, moving an atom of Pd by 1.2 Å. Its bare levels are that slab's, and the work is measured against it."]}, "run_times": ["structure search with the learned potential PET-MAD and D3 (72 atoms): 192 s on 16 vCPUs (AMD EPYC).", "r²SCAN+rVV10 potentials and edges of a bulk crystal in our DFT code (2 atoms): 6 s on 16 vCPUs (AMD EPYC).", "HSE06 band edges of a bulk crystal in our DFT code (2 atoms): 4 s on 16 vCPUs (AMD EPYC).", "r²SCAN+rVV10 relaxation of a slab in our DFT code, 7 runs (24 to 72 atoms): 58 to 371 s each on 16 vCPUs (AMD EPYC).", "r²SCAN+rVV10 single point of a slab in our DFT code, 7 runs (24 to 72 atoms): 27 to 209 s each on 16 vCPUs (AMD EPYC, Intel Xeon)."]}